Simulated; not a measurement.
{"series": "Adsorption of PhSH on metals with adsorbed O", "what_changes": "the metal, with its usual cover of O", "about": "These values are gathered from the members' own records, and the series may have further members that aren't given here. A pair of members is compared in the methods that have both. The methods disagree on it if two put it in opposite orders, each by more than any stated margin, and it's otherwise too close to tell if one is within that margin. Signs are counted likewise. A percentage is null where the mean size is within the margin. Agreement between methods doesn't show that they're right.", "quantities": [{"quantity": "adsorption energy, in eV", "methods_and_checks": ["Plane-wave PAW DFT, with one adsorbate in a periodic slab's cell. A learned potential proposed the poses, r²SCAN+rVV10 relaxed the best, and the other functionals took its lowest structure, which they relaxed again on metals and left as it was elsewhere, so another form may be lower in them. Each value is for the lowest structure found in which the adsorbate stays whole, counted from the clean slab and the free adsorbate, and is negative for binding. A member that reacted in every start, or in effect in its lowest structure, is missing. Reactions weren't searched for and no barrier was calculated, so a member with no remark on a lower product may be only metastable too. Members can also differ in their cell, as each one's coverage shows, and unlike surfaces in their slab's thickness and in how fully they're ended."], "members": [{"member": "Mo(110), with half a layer of O in threefold hollows (2×1)", "note": "0.9 per nm²; S bonded to the surface's Mo at 2.63 Å; its class is unchecked against measurements", "r²SCAN+rVV10": -1.39, "rev-vdW-DF2": -1.23, "vdW-DF2": -0.93}, {"member": "Ru(0001), with a quarter layer of O in hcp hollows (2×2)", "note": "1.0 per nm²; S bonded to the surface's Ru at 2.40 Å, hydrogen-bonded; the search also met a lower product of a reaction, at -2.68 eV in r²SCAN+rVV10; its class is unchecked against measurements", "r²SCAN+rVV10": -1.81, "rev-vdW-DF2": -1.6, "vdW-DF2": -1.17}, {"member": "W(110), with half a layer of O in threefold hollows (2×1)", "note": "0.9 per nm²; S bonded to the surface's W at 2.62 Å; its class is unchecked against measurements", "r²SCAN+rVV10": -1.33, "rev-vdW-DF2": -1.18, "vdW-DF2": -0.86}], "agreement": {"margin": 0.05, "all methods": {"on_each_member's_sign": {"agree": 3, "disagree": 0}, "on_each_pair's_order": {"agree": 2, "disagree": 0, "too_close_to_tell": 1}}, "rev-vdW-DF2 against r²SCAN+rVV10": {"on_each_member's_sign": {"agree": 3, "disagree": 0}, "on_each_pair's_order": {"agree": 2, "disagree": 0, "too_close_to_tell": 1}, "mean_difference": 0.173, "mean_absolute_difference_as_percent_of_the_mean_size": 11.5, "mean_absolute_difference_in_changes_between_members_as_percent_of_their_mean_size": 12.5}, "vdW-DF2 against r²SCAN+rVV10": {"on_each_member's_sign": {"agree": 3, "disagree": 0}, "on_each_pair's_order": {"agree": 3, "disagree": 0}, "mean_difference": 0.523, "mean_absolute_difference_as_percent_of_the_mean_size": 34.7, "mean_absolute_difference_in_changes_between_members_as_percent_of_their_mean_size": 37.5}}}]}